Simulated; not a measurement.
{"formula": "VHTe2", "space_group": "R3m", "property": "Bader charges", "method": {"name": "r²SCAN+rVV10, with Bader's analysis of the density", "program": "our DFT code", "known_error": "In our tests on over 100 crystals, our DFT code's and VASP's mean charges of an element differed by 0.01 e in the median, and by about 0.3 e at most, in perchlorates, where our DFT code's match a calculation with all the electrons."}, "notes": ["A Bader charge is not an oxidation state: in a salt it's usually smaller, and in an alloy it also counts how the atoms share the space.", "Our own script averages the atoms' charges, and gives any maximum of the density on a bond between two like atoms of a non-metal or metalloid to those atoms.", "The values leave out spin–orbit coupling.", "The remaining notes are on the crystal's structure and ground state.", "Without spin–orbit coupling, a narrow gap in r²SCAN+rVV10 of a compound of Sb, Te, Hg or Tl can be too wide as well as too narrow."], "structure": {"cell": {"a": 3.447, "c": 21.906}, "sites": [["V", "3a", 0, 0, 0], ["H", "3a", 0, 0, 0.3331], ["Te", "3a", 0, 0, 0.5821], ["Te", "3a", 0, 0, 0.751]], "relaxed_in": "r²SCAN+rVV10", "starting_structure": "a guess, made by putting other elements into a known structure and scaling its cell"}, "values": {"mean_charges_e": {"V": 1.19, "H": -0.43, "Te": -0.38}, "mean_basin_volumes_Å3": {"V": 9.8, "H": 4.9, "Te": 30.2}}, "ground_state": {"method": "r²SCAN+rVV10", "program": "our DFT code", "energy_above_hull_meV_per_atom": 105, "magnetic_order": "none"}, "run_times": {"this_property": ["Our DFT code, r²SCAN+rVV10 single point with Bader charges (4 atoms, 578 k-points): 21 s on 4 vCPUs (Intel Xeon)."]}}